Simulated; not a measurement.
{"formula": "Ba8Rh3RuO16", "space_group": "I4/mmm", "property": "plasma frequency and Fermi velocity", "method": {"name": "r²SCAN", "program": "The DFT code and BoltzTraP2 26.3.1", "known_error": "In our tests on 28 metals, its plasma frequencies missed the measured ones by 13% in the median and were mostly too high, most of all in the magnets Fe and FeSn, at 1.7 and 2.6 times the measured."}, "notes": ["BoltzTraP2 interpolated the bands from 157 irreducible k-points. The sums over the Fermi surface are at 300 K, without spin–orbit coupling. The plasma frequency is Drude's, unscreened. All electrons are taken to have one mean free path λ, which isn't calculated. Correlations that make electrons heavier are left out.", "These are the figures of the magnetic order that is given, and can change much with that order.", "The remaining notes are on the crystal's structure and ground state.", "Without a U, r²SCAN can turn an insulating oxide or halide with moments into a metal.", "The ground state leaves out spin–orbit coupling, which is strong on Rh and Ru, and can change or remove the moments, and with them the order and any gap.", "r²SCAN can give a metal moments that are too large, or that the real one lacks, and can choose the wrong order."], "caution": "The crystal's structure or ground state is in some doubt; see the notes after the results.", "values": {"plasma_frequency_eV": 1.73, "rms_fermi_velocity_1e5_m_per_s": 2.57, "resistivity_times_mean_free_path_1e-16_ohm_m2": 48.8, "lowest_plasma_frequency_eV": 0.25, "highest_plasma_frequency_eV": 2.12, "resistivity_times_mean_free_path_along_best_axis_1e-16_ohm_m2": 33.1, "resistivity_times_mean_free_path_along_worst_axis_1e-16_ohm_m2": 919, "spin_polarisation_of_current_percent": -77}, "structure": {"cell": {"a": 5.667, "c": 26.669}, "sites": [["Ba", "4e", 0, 0, 0.1779], ["Ba", "4e", 0, 0, 0.3211], ["Ba", "8g", 0, 0.5, 0.0728], ["Rh", "2a", 0, 0, 0], ["Rh", "4d", 0, 0.5, 0.25], ["Ru", "2b", 0, 0, 0.5], ["O", "4e", 0, 0, 0.0779], ["O", "4e", 0, 0, 0.4251], ["O", "8f", 0.25, 0.25, 0.25], ["O", "8g", 0, 0.5, 0.173], ["O", "8h", 0.255, 0.255, 0]], "relaxed_in": "r²SCAN", "starting_structure": "a guess, made by putting other elements into another crystal's structure, and relaxing or resizing it with learned potentials"}, "ground_state": {"method": "r²SCAN", "program": "dft", "energy_above_hull_meV_per_atom": 0, "magnetic_order": "ferromagnetic", "kind_of_order_is_decided_in_this_method": false}, "notes_on_the_results": {"notes": ["The plasma frequency is 2.12 eV in the ab plane and 0.25 along c, with a root mean square of 1.73.", "The resistivity times λ is 33.1 × 10⁻¹⁶ Ω m² in the ab plane and 919 along c, with a harmonic mean of 48.8.", "The mean plasma frequency is 0.59 eV for the majority spin and 1.63 eV for the minority spin, which add in squares. In these sums the two spins have 0.08 and 0.18 states per eV and atom, with root-mean-square velocities of 1.54 and 2.93 × 10⁵ m/s. With one relaxation time, the current's spin polarisation is 77%, in favour of the minority spin.", "The remaining notes are on the crystal's structure and ground state.", "The magnetic order is undecided, since the lowest states are too close to rank with confidence."]}, "run_times": {"this_property": ["r²SCAN single point with band energies, 5 runs (28 atoms, 200 k-points, spin-polarised): from 41 s (bands at 30 k-points) to 3.5 min (bands at 320 k-points) on 16 vCPUs, summing to 10 min.", "BoltzTraP2, band interpolation and Boltzmann transport, 3 runs (28 atoms): from 3 s (18 bands, 30 irreducible k-points) to 5 s (18 bands, 157 irreducible k-points) on 4 vCPUs (Intel Xeon), summing to 12 s.", "Together these used 2.7 vCPU-hours."]}}